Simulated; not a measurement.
{"formula": "Y3SbO7", "space_group": "P-1", "property": "phonon spectrum", "method": {"name": "harmonic phonons by finite displacements in r²SCAN", "program": "The DFT code for the forces and phonopy 4.13 for the interpolation, with our own scripts for the force constants and sums", "known_error": "In our tests of r²SCAN on insulators without moments, the highest optical frequency at Γ, without any longitudinal shift, was typically 1.3% from the measured one (91 crystals) and the entropy at 298 K 1.2% (62), with nine in ten within about 6 and 4%, but one soft polar mode was 30% too low."}, "notes": ["The force constants are from frozen waves at 8 distinct wavevectors, on a superlattice that is at least 12 Å across.", "The LO–TO splitting is from Born charges and ε∞ found by perturbation theory with r²SCAN.", "The sums over the modes are given whether or not the crystal survives to each temperature, and leave out anharmonicity and thermal expansion.", "An instability between the calculated wavevectors could be missed, as could a weak one to a uniform strain.", "The Debye temperature is that of a Debye spectrum with the same mean frequency, and can lie far from the usual one, which rests on the sound waves.", "The dispersion's lines are in the reciprocal axes of the conventional cell, and run from Γ up to the wave that doubles the primitive cell. A point with * is interpolated, which is least sure for the lowest branches, and can make a real mode imaginary. At ζ = 0 the longitudinal modes have their shift for that direction.", "Wavevectors q are in the reciprocal axes of the conventional cell.", "The values leave out spin–orbit coupling.", "The remaining notes are on the crystal's structure and ground state.", "The gap in r²SCAN is typically 20 to 30% too narrow, by our tests."], "values": {"has_imaginary_modes": false, "highest_frequency_cm-1": 783, "optical_frequencies_at_gamma_cm-1": [97, 102, 114, 129, 138, 141, 142, 149, 158, 167, 170, 172, 181, 190, 203, 211, 217, 223, 236, 239, 240, 249, 258, 270, 270, 285, 293, 298, 298, 320, 331, 332, 344, 359, 369, 370, 377, 378, 379, 383, 400, 407, 417, 426, 440, 454, 465, 473, 474, 520, 523, 547, 556, 579, 584, 615, 638, 648, 651, 678, 723, 730, 783], "frequencies_at_zone_boundary_cm-1": {"q = (1/2, 1/2, 1/2)": [62, 82, 108, 114, 126, 131, 134, 137, 141, 148, 155, 156, 163, 165, 166, 171, 187, 192, 199, 217, 219, 223, 234, 241, 244, 250, 255, 266, 302, 305, 309, 316, 324, 328, 333, 335, 351, 358, 366, 369, 376, 378, 398, 399, 413, 420, 429, 431, 445, 468, 498, 498, 532, 532, 570, 573, 576, 599, 610, 639, 644, 654, 709, 718, 772, 777], "q = (0, 1/2, 0)": [73, 82, 86, 96, 114, 120, 132, 134, 140, 142, 146, 159, 165, 167, 174, 180, 188, 202, 203, 219, 223, 225, 234, 242, 244, 251, 259, 283, 292, 299, 299, 311, 320, 329, 335, 343, 357, 359, 370, 372, 373, 388, 390, 396, 421, 442, 445, 451, 464, 465, 474, 493, 543, 545, 555, 560, 568, 592, 638, 645, 659, 672, 696, 721, 730, 783], "q = (0, 1/2, 1/2)": [75, 97, 107, 111, 113, 119, 123, 130, 133, 145, 155, 157, 168, 169, 176, 186, 197, 201, 208, 210, 219, 220, 225, 231, 239, 239, 267, 269, 293, 302, 315, 317, 321, 323, 335, 338, 353, 358, 362, 378, 380, 389, 400, 406, 415, 421, 447, 449, 462, 466, 479, 493, 540, 542, 550, 554, 583, 601, 619, 649, 671, 677, 685, 685, 770, 777], "q = (0, 0, 1/2)": [76, 82, 87, 90, 102, 115, 132, 140, 146, 150, 152, 154, 167, 167, 172, 188, 198, 205, 206, 211, 217, 223, 228, 233, 239, 246, 258, 269, 286, 309, 313, 317, 323, 332, 346, 354, 354, 369, 370, 381, 384, 386, 398, 409, 417, 420, 438, 444, 462, 468, 495, 498, 518, 528, 558, 559, 589, 608, 622, 634, 662, 676, 680, 681, 777, 781], "q = (1/2, 0, 0)": [79, 86, 88, 99, 106, 118, 132, 138, 141, 146, 150, 152, 161, 167, 172, 172, 176, 192, 202, 220, 225, 226, 242, 244, 249, 256, 274, 275, 290, 290, 299, 314, 332, 333, 339, 355, 355, 366, 371, 375, 380, 380, 394, 397, 399, 427, 427, 442, 454, 467, 499, 503, 509, 548, 550, 559, 591, 597, 597, 630, 631, 678, 721, 734, 747, 778], "q = (1/2, 1/2, 0)": [82, 100, 101, 108, 115, 119, 131, 132, 142, 146, 151, 154, 156, 162, 165, 171, 178, 183, 202, 215, 222, 229, 248, 248, 252, 261, 263, 266, 284, 297, 299, 301, 322, 325, 341, 351, 355, 358, 365, 373, 379, 383, 386, 392, 421, 432, 440, 442, 444, 452, 500, 512, 532, 539, 555, 565, 571, 595, 605, 621, 651, 684, 716, 733, 744, 778], "q = (1/2, 0, 1/2)": [88, 101, 104, 108, 110, 120, 131, 131, 132, 145, 153, 162, 162, 170, 173, 179, 198, 201, 205, 215, 223, 224, 233, 236, 237, 243, 266, 267, 302, 307, 314, 318, 323, 328, 343, 345, 355, 358, 367, 370, 384, 386, 394, 400, 409, 415, 427, 428, 444, 473, 493, 507, 516, 536, 564, 573, 584, 596, 616, 626, 646, 651, 704, 716, 774, 780]}, "dispersion_cm-1": {"(ζ, 0, 0)": {"ζ = 0": [0, 0, 0, 99, 102, 114, 129, 139, 141, 142, 149, 158, 167, 170, 172, 181, 190, 204, 215, 217, 223, 237, 239, 240, 258, 268, 270, 273, 285, 293, 298, 308, 324, 332, 344, 348, 365, 369, 370, 377, 378, 379, 384, 400, 417, 419, 440, 454, 463, 473, 474, 520, 520, 536, 547, 557, 584, 594, 624, 638, 649, 651, 723, 728, 735, 783], "ζ = 1/4*": [48, 52, 91, 97, 105, 116, 122, 137, 140, 142, 150, 154, 161, 164, 169, 179, 186, 191, 212, 222, 227, 238, 240, 247, 251, 261, 267, 273, 288, 291, 294, 322, 323, 331, 340, 352, 364, 365, 371, 375, 377, 380, 389, 399, 408, 423, 436, 450, 454, 468, 490, 505, 520, 544, 548, 559, 587, 593, 613, 626, 643, 669, 722, 731, 742, 781], "ζ = 1/2": [79, 86, 88, 99, 106, 118, 132, 138, 141, 146, 150, 152, 161, 167, 172, 172, 176, 192, 202, 220, 225, 226, 242, 244, 249, 256, 274, 275, 290, 290, 299, 314, 332, 333, 339, 355, 355, 366, 371, 375, 380, 380, 394, 397, 399, 427, 427, 442, 454, 467, 499, 503, 509, 548, 550, 559, 591, 597, 597, 630, 631, 678, 721, 734, 747, 778]}, "(0, ζ, 0)": {"ζ = 0": [0, 0, 0, 102, 102, 116, 129, 139, 142, 147, 151, 158, 167, 170, 172, 189, 190, 204, 211, 217, 223, 237, 240, 247, 257, 258, 270, 280, 286, 293, 298, 298, 320, 331, 333, 344, 361, 369, 372, 377, 378, 380, 400, 402, 417, 426, 440, 444, 454, 468, 474, 520, 522, 547, 552, 571, 579, 584, 638, 643, 651, 672, 697, 723, 730, 783], "ζ = 1/4*": [49, 50, 83, 94, 109, 111, 130, 134, 138, 142, 150, 163, 167, 169, 177, 181, 190, 200, 204, 218, 223, 232, 236, 242, 247, 259, 271, 283, 285, 294, 298, 309, 316, 331, 336, 346, 355, 363, 370, 376, 382, 384, 392, 398, 420, 433, 443, 451, 454, 469, 473, 502, 535, 547, 555, 564, 574, 589, 638, 643, 657, 672, 696, 722, 730, 783], "ζ = 1/2": [73, 82, 86, 96, 114, 120, 132, 134, 140, 142, 146, 159, 165, 167, 174, 180, 188, 202, 203, 219, 223, 225, 234, 242, 244, 251, 259, 283, 292, 299, 299, 311, 320, 329, 335, 343, 357, 359, 370, 372, 373, 388, 390, 396, 421, 442, 445, 451, 464, 465, 474, 493, 543, 545, 555, 560, 568, 592, 638, 645, 659, 672, 696, 721, 730, 783]}, "(0, 0, ζ)": {"ζ = 0": [0, 0, 0, 102, 102, 118, 129, 139, 141, 142, 152, 158, 167, 170, 172, 182, 190, 204, 213, 217, 223, 236, 239, 240, 250, 258, 270, 270, 293, 293, 298, 299, 323, 332, 344, 358, 369, 370, 377, 378, 378, 380, 400, 407, 417, 426, 440, 454, 463, 469, 474, 516, 520, 526, 547, 578, 584, 593, 618, 638, 651, 661, 679, 723, 761, 783], "ζ = 1/4*": [42, 47, 79, 98, 101, 118, 128, 132, 144, 148, 151, 153, 168, 170, 177, 181, 190, 208, 215, 218, 221, 227, 230, 238, 246, 253, 258, 271, 288, 298, 308, 312, 325, 329, 345, 356, 363, 369, 374, 378, 382, 382, 398, 407, 418, 424, 441, 443, 467, 470, 479, 510, 519, 527, 551, 567, 590, 600, 619, 641, 651, 664, 679, 707, 770, 783], "ζ = 1/2": [76, 82, 87, 90, 102, 115, 132, 140, 146, 150, 152, 154, 167, 167, 172, 188, 198, 205, 206, 211, 217, 223, 228, 233, 239, 246, 258, 269, 286, 309, 313, 317, 323, 332, 346, 354, 354, 369, 370, 381, 384, 386, 398, 409, 417, 420, 438, 444, 462, 468, 495, 498, 518, 528, 558, 559, 589, 608, 622, 634, 662, 676, 680, 681, 777, 781]}}, "density_of_states": {"bin_width_cm-1": 40, "percent_of_modes": [0, 2, 7, 10, 9, 9, 6, 7, 7, 10, 5, 5, 3, 4, 4, 3, 3, 2, 2, 2]}, "mean_frequency_cm-1": 348, "mean_frequency_by_element_cm-1": {"Y": 189, "Sb": 246, "O": 431}, "debye_temperature_of_the_mean_frequency_K": 667, "widest_gap_cm-1": 0, "zero_point_energy_meV_per_atom": 64.7, "vibrational_free_energy_meV_per_atom": {"50 K": 65, "100 K": 63, "200 K": 55, "298 K": 38, "600 K": -48, "1000 K": -218}, "vibrational_entropy_J_per_K_mol_atoms": {"50 K": 1.0, "100 K": 4.3, "200 K": 12.3, "298 K": 19.3, "600 K": 34.4, "1000 K": 46.6}, "isochoric_heat_capacity_J_per_K_mol_atoms": {"50 K": 2.5, "100 K": 7.8, "200 K": 15.4, "298 K": 19.4, "600 K": 23.2, "1000 K": 24.3}, "isochoric_specific_heat_at_298_K_J_per_g_K": 0.425, "mean_on_site_force_constant_N_per_m": {"Y": 229, "Sb": 592, "O": 202}, "rms_displacement_along_one_axis_at_298_K_Å": {"Y": 0.065, "Sb": 0.052, "O": 0.079}, "rms_displacement_along_one_axis_at_0_K_Å": {"Y": 0.035, "Sb": 0.028, "O": 0.055}, "rms_displacement_by_axis_at_298_K_Å": {"Y": {"a": 0.062, "b": 0.066, "c": 0.066}, "Sb": {"a": 0.049, "b": 0.054, "c": 0.05}, "O": {"a": 0.074, "b": 0.083, "c": 0.079}}}, "structure": {"cell": {"a": 6.373, "b": 6.429, "c": 7.508, "alpha": 73.21, "beta": 89.81, "gamma": 81.93}, "sites": [["Y", "2i", 0.262, 0.4721, 0.3858], ["Y", "2i", 0.2647, 0.4652, 0.8831], ["Y", "2i", 0.4602, 0.9947, 0.2514], ["Sb", "1a", 0, 0, 0], ["Sb", "1b", 0, 0, 0.5], ["O", "2i", 0.0713, 0.6684, 0.6106], ["O", "2i", 0.0758, 0.6788, 0.047], ["O", "2i", 0.0971, 0.9356, 0.2669], ["O", "2i", 0.2886, 0.0635, 0.5165], ["O", "2i", 0.2902, 0.0664, 0.9528], ["O", "2i", 0.4412, 0.3513, 0.1656], ["O", "2i", 0.4548, 0.3612, 0.6573]], "relaxed_in": "r²SCAN", "starting_structure": "a guess, made by putting other elements into another crystal's structure, and relaxing or resizing it with learned potentials"}, "ground_state": {"method": "r²SCAN", "program": "dft", "energy_above_hull_meV_per_atom": 0, "magnetic_order": "none"}, "notes_on_the_results": {"notes": ["The optical frequencies at Γ are without the shift of the longitudinal modes, which takes none above the highest.", "The zone's boundary is listed only where a wave doubles the cell. The softest mode there has 45% of its kinetic energy on Y, 42% on O and 13% on Sb. O moves furthest.", "The spectrum has no gap wider than 6 cm⁻¹."]}, "run_times": {"this_property": ["r²SCAN single point, 313 runs: from 8 s (22 atoms, 48 k-points) to 53 s (44 atoms, 24 k-points) on 16 vCPUs, summing to 1.9 h.", "r²SCAN DFPT permittivity and Born charges with their ground state (22 atoms, 36 k-points, further k-points of its own for the field's response): 29 s on 16 vCPUs (Intel Xeon).", "phonopy, phonon spectrum and thermal properties from given force constants (22 atoms): 12 s on 4 vCPUs (AMD EPYC).", "phonopy, phonon density of states from given force constants (22 atoms): 5 s on 4 vCPUs (AMD EPYC).", "phonopy, phonon dispersion from given force constants (22 atoms): 1 s on 4 vCPUs (AMD EPYC).", "Together these used 31 vCPU-hours."]}}